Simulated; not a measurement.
{"formula": "FrAg2CuSe2", "space_group": "C2/m", "property": "effective masses", "method": {"name": "r²SCAN+rVV10 without spin–orbit coupling or phonons, as the bare bands' conductivity masses, averaged over each edge's carriers at 300 K", "program": "The DFT code and BoltzTraP2 26.3.1", "known_error": "In our tests against HSE06 with spin–orbit coupling, r²SCAN's mean masses were 8% off for the electrons of 12 semiconductors and 13% off for the holes of nine, which were mostly too light."}, "notes": ["A carrier's mass is the harmonic mean over directions.", "The distance to the next band is the least at one k-point, among the states within 0.1 eV of the edge.", "Spin–orbit coupling on its heavy atoms can change the masses markedly.", "Coordinates of k are in the reciprocal axes of the conventional cell.", "The remaining notes are on the crystal's structure and ground state.", "Nearly all the compounds of Fr from which the hull is built are copies of like elements' compounds, so a missing competing phase is likelier than usual.", "r²SCAN+rVV10 puts Cu's and Ag's filled d levels too high, so such a compound's gap is typically 0.6 to 1.1 eV too narrow, and can close."], "structure": {"cell": {"a": 9.537, "b": 5.964, "c": 6.714, "beta": 90.82}, "sites": [["Fr", "2a", 0, 0, 0], ["Ag", "4f", 0.25, 0.25, 0.5], ["Cu", "2d", 0, 0.5, 0.5], ["Se", "4i", 0.3496, 0, 0.2361]], "relaxed_in": "r²SCAN+rVV10", "starting_structure": "a guess, made by putting other elements into another crystal's structure, with its cell estimated from like compounds, by learned potentials and a fit to DFT's volumes"}, "values": {"electron_mass_mₑ": 0.5, "electron_masses_by_direction_mₑ": {"along b": 0.35, "at 7° from [10−1]": 0.44, "at 13° from [101]": 1.2}, "electron_density_of_states_mass_mₑ": 0.68, "effective_density_of_conduction_states_at_300_K_per_cm3": 1.4e+19, "conduction_bottom_at": "zone-boundary point k = (1, 0, 0)", "distance_to_the_next_conduction_band_eV": 0.09, "hole_mass_mₑ": 0.72, "hole_masses_by_direction_mₑ": {"at 7° from the normal to the bc plane": 0.4, "along b": 1.1, "at 7° from c": 1.4}, "hole_density_of_states_mass_mₑ": 0.79, "effective_density_of_valence_states_at_300_K_per_cm3": 1.8e+19, "valence_top_at": "zone-boundary point k = (0, 0, 0.5)", "distance_to_the_next_valence_band_eV": 0.08}, "ground_state": {"method": "r²SCAN+rVV10", "program": "dft", "energy_above_hull_meV_per_atom": 63, "magnetic_order": "none"}, "run_times": {"this_property": ["r²SCAN+rVV10 single point with band energies (6 atoms, 48 k-points, bands at 82 k-points): 57 s on 4 vCPUs (Intel Xeon).", "r²SCAN+rVV10 single point with band energies, 4 runs (6 atoms, 48 k-points): from 25 s to 38 s (both of those: bands at 320 k-points) on 16 vCPUs (Intel Xeon), summing to 1.9 min.", "BoltzTraP2, band interpolation and Boltzmann transport (6 atoms, 4 bands, 591 irreducible k-points): 6 s on 4 vCPUs (AMD EPYC).", "Together these used 35 vCPU-minutes."]}}